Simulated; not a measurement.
{"property": "ideal tensile strength", "host": "KTaO3", "host_structure": "cubic perovskite", "load": "tension along [1 0 0]", "series": ["Ideal strengths of cubic perovskite KTaO3", "The ideal strength of cubic perovskite crystals in tension along [1 0 0]"], "definition": "The crystal is stretched along [1 0 0], which is z, with its atoms and the other five stresses relaxed. The x axis is along [0 1 0]. The ideal strength is the first peak of the true stress against the engineering strain, along a path that keeps the cell's periodicity and the symmetry that the load leaves. It is an upper bound for a crystal with no defects, and real ones usually fail far below it.", "method": "r²SCAN, PBEsol and RPBE each relaxed the crystal and followed its own path, in VASP 6.6.1 (a patched build), in a cell of 5 atoms with 256 k-points and Gaussian smearing of 0.07 eV. All values are from plane waves to 600 eV and the PAW datasets K_sv_GW, Ta_sv_GW and O_GW_new. Stresses were corrected for the basis's Pulay stress. An optimiser of ours relaxed whatever the load's symmetry leaves free, until what was left should change the stress by about 1% or 0.02 GPa, though a point, even the peak, can be some 6% high where the crystal is about to give way. The highest point was then nudged, within that symmetry, and relaxed again more tightly. A fall of under 2% or 0.03 GPa isn't counted as a peak. The peak is the highest calculated point, so its strain can be off by half a step, and its stress can be about 2% low. HSE06 is a single point at r²SCAN's peak, on 54 k-points. Its stress is the slope of its energy along that path, with r²SCAN's change to the finer mesh added, so it only estimates its own peak. The runs had no spin. r²SCAN's path was tested near its highest stress, and further back if it was unstable there. The test took the phonons by finite displacements (Phonopy), at the 4 wavevectors of a supercell of 20 atoms with 27 k-points, and long waves in every direction from the elastic constants under that stress. It misses instabilities at other wavevectors, and any that has healed by that strain. Wavevectors are in the conventional cell's reciprocal vectors. A long wave's stiffness isn't given where a phonon at Γ is imaginary. Gaps are those on the k-mesh. There is no spin–orbit coupling, zero-point motion or temperature.", "known_errors": "On the cases calculated so far, the main method missed its check against published measurements, most of them taken from abstracts or at second hand: the limit in tension should be at least the strength of the best whiskers, nanowires and sheets, and was 2.4 times that at the median of 31 axes. But it was over 10% below in 5, mostly fcc metals along [1 1 0], whose measurements are themselves doubtful. Over all, the order was right in 84% of the pairs whose measurements differ by over 30%. In a sample of cases, a finer k-mesh with less smearing moved most peaks by under 1%, but several metals' by up to 7%. Where a curve pauses, the mesh can also decide whether that pause counts as the first peak, and so change the value severalfold. Single points in a second code, our DFT code, on the same structures gave most peak stresses within 2%, and all over 1 GPa within 6%. Where PBEsol's peak was estimated in the same way as HSE06's, as a test, it missed that functional's own by 1% at the median, but by over 10% in a few cases.", "peak_stress_GPa": {"r2SCAN": 33.8, "PBEsol": 32.5, "RPBE": 26.6, "HSE06": 33.5}, "agreement": "The methods span 7.2 GPa, or 23% of their mean size.", "strain_at_the_peak_percent": {"r2SCAN": 22.5, "PBEsol": 22.5, "RPBE": 22.5}, "how_the_path_ends": {"r2SCAN, PBEsol and RPBE": "The stress passes through a smooth peak."}, "earlier_instability": "In r²SCAN the path is already unstable at its first point, a strain of 1.0%, by a soft phonon at Γ. So the crystal wouldn't follow it.", "peak_stress_over_modulus_under_this_load_r2SCAN": 0.077, "unstrained_crystal": {"space_group": "Pm-3m (221)", "conventional_cell_to_which_the_indices_refer": {"r2SCAN": {"a_ang": 3.99}, "PBEsol": {"a_ang": 3.987}, "RPBE": {"a_ang": 4.055}}, "modulus_under_this_load_from_the_elastic_constants_r2SCAN_GPa": 442, "the_same_from_a_parabola_through_the_path's_first_three_points_r2SCAN_GPa": 440, "structure_r2SCAN": {"cell_ang": [[0.0, 0.0, 3.99], [3.99, 0.0, 0.0], [0.0, 3.99, 0.0]], "atoms_ang": ["K 0.000 0.000 0.000", "Ta 1.995 1.995 1.995", "O 1.995 0.000 1.995", "O 1.995 1.995 0.000", "O 0.000 1.995 1.995"]}}, "path_r2SCAN": {"columns": ["strain_percent", "stress_GPa", "energy_meV_per_atom", "volume_change_percent", "strain_along_x_percent", "strain_along_y_percent", "the_Ta–O_bond_that_stretches_most_ang", "gap_eV"], "rows": ["0.0 | 0.0 | 0.0 | 0.0 | 0.0 | 0.0 | 1.995 | 2.62", "1.0 | 4.19 | 1.7 | 0.7 | -0.1 | -0.1 | 2.015 | 2.59", "2.5 | 9.7 | 10.0 | 1.7 | -0.4 | -0.4 | 2.045 | 2.54", "5.0 | 17.1 | 36.6 | 3.5 | -0.7 | -0.7 | 2.095 | 2.45", "7.5 | 22.7 | 75.7 | 5.4 | -1.0 | -1.0 | 2.145 | 2.35", "10.0 | 26.9 | 123.9 | 7.3 | -1.3 | -1.3 | 2.195 | 2.24", "12.5 | 29.8 | 178.7 | 9.2 | -1.5 | -1.5 | 2.245 | 2.13", "15.0 | 31.8 | 237.9 | 11.1 | -1.7 | -1.7 | 2.295 | 2.01", "17.5 | 33.0 | 300.0 | 13.1 | -1.9 | -1.9 | 2.344 | 1.89", "20.0 | 33.7 | 363.6 | 15.0 | -2.1 | -2.1 | 2.394 | 1.76", "22.5 | 33.8 | 427.7 | 17.1 | -2.2 | -2.2 | 2.444 | 1.64", "25.0 | 33.6 | 491.6 | 19.1 | -2.4 | -2.4 | 2.494 | 1.52", "27.5 | 33.1 | 554.6 | 21.2 | -2.5 | -2.5 | 2.544 | 1.38"]}, "tests_of_stability_r2SCAN": {"columns": ["strain_percent", "lowest_phonon"], "rows": ["1.0 | 3.83i THz at Γ", "2.5 | 6.47i THz at Γ", "5.0 | 9.34i THz at Γ", "10.0 | 12.60i THz at Γ", "17.5 | 14.63i THz at Γ"]}, "path_PBEsol_strain_percent_and_stress_GPa": "0.0 -0.02; 1.0 4.09; 2.5 9.48; 5.0 16.7; 7.5 22.1; 10.0 26.1; 12.5 28.9; 15.0 30.7; 17.5 31.9; 20.0 32.4; 22.5 32.5; 25.0 32.2; 27.5 31.6", "path_RPBE_strain_percent_and_stress_GPa": "0.0 -0.01; 1.0 3.43; 2.5 7.91; 5.0 13.9; 7.5 18.4; 10.0 21.6; 12.5 23.9; 15.0 25.3; 17.5 26.2; 20.0 26.6; 22.5 26.6; 25.0 26.3; 27.5 25.8", "at_the_highest_stress_r2SCAN": {"space_group": "P4/mmm (123)", "stresses_xx_yy_zz_yz_xz_xy_GPa_tension_positive": [0.03, 0.03, 33.8, 0.0, 0.0, 0.0], "bonds_in_the_cell_with_their_lengths_unstrained_and_here_ang": ["2 Ta–O: 2.00 to 2.44", "8 K–O: 2.82 to 3.13", "4 K–O: 2.82 to 2.76", "4 Ta–O: 2.00 to 1.95"], "structure": {"cell_ang": [[0.0, 0.0, 4.888], [3.901, 0.0, 0.0], [0.0, 3.901, 0.0]], "atoms_ang": ["K 0.000 0.000 0.000", "Ta 1.950 1.950 2.444", "O 1.950 0.000 2.444", "O 1.950 1.950 0.000", "O 0.000 1.950 2.444"]}}, "gaps_there_on_HSE06's_mesh_eV": {"HSE06": 2.52, "r2SCAN": 1.63}, "run_times": ["r²SCAN relaxation of the crystal, in VASP (5 atoms): 130 s on 16 vCPUs (Intel Xeon).", "r²SCAN relaxations along the path, in VASP (5 atoms): 417 s on 16 vCPUs (AMD EPYC).", "HSE06 single point at the peak, in VASP (5 atoms): 429 s on 32 vCPUs (AMD EPYC).", "r²SCAN single point at the peak, in VASP (5 atoms): 26 s on 16 vCPUs (AMD EPYC).", "r²SCAN phonons and stiffness of the unstrained crystal, in VASP (20 atoms): 231 s on 32 vCPUs (AMD EPYC).", "r²SCAN phonons and stiffness of the strained crystal, in VASP, 5 runs (20 atoms): 264 to 405 s each on 32 vCPUs (AMD EPYC, Intel Xeon).", "PBEsol relaxation of the crystal, in VASP (5 atoms): 24 s on 16 vCPUs (AMD EPYC).", "PBEsol relaxations along the path, in VASP (5 atoms): 248 s on 16 vCPUs (AMD EPYC).", "RPBE relaxation of the crystal, in VASP (5 atoms): 27 s on 16 vCPUs (Intel Xeon).", "RPBE relaxations along the path, in VASP (5 atoms): 179 s on 16 vCPUs (Intel Xeon)."]}